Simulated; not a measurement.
{"formula": "Y8RhGa3", "space_group": "P6_3mc", "property": "plasma frequency and Fermi velocity", "method": {"name": "r²SCAN", "program": "The DFT code and BoltzTraP2 26.3.1", "known_error": "In our tests on 28 metals, its plasma frequencies missed the measured ones by 13% in the median and were mostly too high, most of all in the magnets Fe and FeSn, at 1.7 and 2.6 times the measured."}, "notes": ["BoltzTraP2 interpolated the bands from 3591 irreducible k-points. The sums over the Fermi surface are at 300 K, without spin–orbit coupling. The plasma frequency is Drude's, unscreened. All electrons are taken to have one mean free path λ, which isn't calculated. Correlations that make electrons heavier are left out."], "caution": "Some of these results are doubtful; see the notes after them.", "structure": {"cell": {"a": 10.067, "c": 7.051}, "sites": [["Y", "2a", 0, 0, 0], ["Y", "2b", "1/3", "2/3", 0.1006], ["Y", "6c", 0.1705, 0.8295, 0.7761], ["Y", "6c", 0.4648, 0.5352, 0.4718], ["Rh", "2b", "1/3", "2/3", 0.7112], ["Ga", "6c", 0.1641, 0.8359, 0.2222]], "relaxed_in": "r²SCAN", "starting_structure": "a guess, made by putting other elements into a known structure and scaling its cell"}, "values": {"plasma_frequency_eV": 0.25, "rms_fermi_velocity_1e5_m_per_s": 1.52, "resistivity_times_mean_free_path_1e-16_ohm_m2": null, "lowest_plasma_frequency_eV": 0.25, "highest_plasma_frequency_eV": 0.26, "resistivity_times_mean_free_path_along_best_axis_1e-16_ohm_m2": null, "resistivity_times_mean_free_path_along_worst_axis_1e-16_ohm_m2": null}, "ground_state": {"method": "r²SCAN", "program": "dft", "energy_above_hull_meV_per_atom": 8, "magnetic_order": "none"}, "notes_on_the_results": {"notes": ["The plasma frequency is 0.25 eV in the ab plane and 0.26 along c, with a root mean square of 0.25. On their own k-mesh, these sums have 0.027 states per eV and atom at the Fermi level.", "The resistivity times λ is 1500 × 10⁻¹⁶ Ω m² in the ab plane and 1200 along c, with a harmonic mean of 1300. A product of over 999 isn't given as a value, since it is only rough, and the k-mesh's noise can make it far too low.", "In this method it has few carriers, whose number rests on a slight overlap of the bands, so these figures are only rough.", "The remaining notes are on the crystal's structure and ground state.", "The ground state's bands, in r²SCAN, touch or overlap only slightly, and that functional can close a real gap."]}, "run_times": {"this_property": ["r²SCAN single point with band energies, 17 runs (24 atoms, 45 k-points): from 30 s (bands at 20 k-points) to 7.0 min (bands at 897 k-points) on 16 vCPUs, summing to 64 min.", "BoltzTraP2, band interpolation and Boltzmann transport, 6 runs (24 atoms, 11 bands): from 3 s (20 irreducible k-points) to 17 s (1,330 irreducible k-points) on 4 vCPUs (AMD EPYC), summing to 36 s.", "BoltzTraP2, band interpolation and Boltzmann transport (24 atoms, 11 bands, 3,591 irreducible k-points): 1.9 min on 32 vCPUs (AMD EPYC).", "Together these used 18 vCPU-hours."]}}